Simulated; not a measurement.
{"film": "amorphous In–Ga–Zn oxide (In:Ga:Zn = 2:2:1)", "defect": "one F in place of an O", "series": "F atoms in place of O in amorphous In–Ga–Zn oxide (In:Ga:Zn = 2:2:1), from site to site", "method": "Plane-wave PAW DFT in our DFT code, at the one k-point (¼, ¼, ¼) and at the film's own fixed lattice. r²SCAN found the structures, with the middle of a smooth cutoff at 330 eV in the searches and then at 540 eV. HSE06, DD-PBE0 and HISS are single points at those structures, at 510 eV. DD-PBE0 has 1/ε∞ = 0.278 of exact exchange, by the film's calculated ε∞, and HISS is a double range-separated hybrid. An even number of electrons was relaxed without spin, and then tested for a lower magnetic state in r²SCAN, but not in the hybrids. \"HSE06, relaxed\" is no single point, but has each structure converged again in HSE06. At each charge DFT relaxed starting structures about the site. Where a first round of those gave a form of the wanted sort, with an even number of electrons, a learned potential proposed more. The lowest form of that sort was taken, which needn't be the lowest in the cell. Where hops were searched, it then settled, step by step, into any lower minimum that it reaches with its charge kept, either over less than 0.2 eV or, if that minimum is no hop away, by a way no higher than its lowest hop. The film wasn't annealed about it. At +1 it's the ion F⁻ at the chosen O's site, or within 2.5 Å of it. At −1, r²SCAN searched for a form that traps two further electrons on metals, of which one lies within 4.2 Å of that site or of the ion. Where there is none, or the level (+1/−1) lies over the conduction edge, it's a shallow donor as far as this search shows, and any such trap is at most metastable. Its starts had the ion at or beside its site, so that form and level are for an ion that has had no time to diffuse away. Parting into a neutral vacancy and a distant ion is often lower, and is estimated apart, where both were calculated. That adds the vacancy's formation energy to that of the added ion that is its cell's lowest in r²SCAN, with no interaction or barrier. Charge 0 wasn't searched, since all three traps of one electron that we tested gave it to the band in a larger cell. A hop moves the defect by over 1.5 Å, or changes which anions are bonded to each other. It keeps its charge all the way, and in r²SCAN has a barrier back of at least 0.15 eV. Ways on which the charge leaves for a band weren't aimed at, and don't count. A move of under 2.5 Å counts only if the ion both loses a metal and gains one. Changing places with an O was hardly searched. A hop may only cross the void that it's in, and leaving that can take several times as much, so the lowest doesn't show how mobile it is. Its hops were aimed at places between the film's atoms. Most leave its own site vacant, though an O may move in. Those by way of a second vacancy, which may be far lower, weren't searched. A hop's barrier is r²SCAN's highest saddle over the start, with no zero-point energy or correction for images. Where it has several, those within 0.1 eV of that one were tested too, and some lower ones, as where its prefactor is large. Its rate adds the waiting time over any of them that lengthens the wait by a quarter or more in some method. An untested one may still be the slowest. A rate is along that one way, and counts no time in any minimum but the start. A hop's end may fall further. A single hop may be undone, so these aren't the activation energies of diffusion. Climbing-image nudged elastic bands (NEBs) ran towards the likeliest neighbouring minima. A saddle was sought at each hump, and any that converged was relaxed down both sides, until saddles, or NEBs with no hump, joined the two ends, or a few rounds had run. The lowest hops found are given, with each sort of end in turn. Rates are from harmonic transition-state theory with quantum modes and no thermal expansion, times Skodje and Truhlar's tunnelling factor for a parabolic barrier. A prefactor is one saddle's rate divided by exp(−barrier/kT), so it includes the zero-point energy, which the barrier leaves out. Every method's rate has r²SCAN's prefactor, in which any other mode within 15 cm⁻¹ of zero counts as 15. The modes are the whole cell's, at the lower cutoff. Structures and charges are r²SCAN's. A way that was still unjoined after a few rounds of NEBs was dropped, unless those put it under every joined hop, in which case more were run. In, Ga and Zn count as bonded to O, F or N within 2.65, 2.35 and 2.5 Å, and to Cl within 0.35 more. Two anions are bonded within 2.1 Å, or 2.3 with Cl. A metal's count of O leaves out an added O₂. Its bond to O is broken or made if it passes that length by 0.15 Å on both sides.", "film's_making": "The film is modelled by 8 cubic, periodic and stoichiometric cells of 168 atoms, with no surface and no hydrogen of their own. A learned potential cooled each from a melt, at 10 K/ps from 1,900 to 700 K, at no pressure. r²SCAN relaxed the cells to zero pressure, though a cube keeps a shear stress of about 1 GPa, and aged them: it put a vacancy (neutral, and +2) or a proton at each O, or a hydride beside each metal atom, relaxed, undid that and relaxed again, and kept any form that was over 0.04 eV lower with no O–O or metal–metal bond. A wider search can still find lower ones. A sputtered or ALD film isn't made so, and its structure may differ.", "known_errors": "At 14 sites of seven such defects in two compositions, r²SCAN's search was repeated with about twice the starts and paths. Two, of F and Cl in an O's place, found lower starts and hadn't ended. Of the others' 14 lowest barriers, eight stayed within 0.05 eV, and six fell, by 3 to 23%, so a lower hop is often missed. Converged again in cells four times as large, in r²SCAN at the lower cutoff, 13 barriers moved by 0.06 eV (root mean square; 4% of their mean), and one of them by about 20%. Another, which moves 26 atoms, didn't converge there. At the same structures, 94 r²SCAN barriers, none of them O₂'s, differed in VASP by 0.05 eV (root mean square; 4% of their mean), and the oxide ion's by 9%. Against the RPA at the same structures, 131 barriers of F, Cl, N₂ and the oxide ion differed by 8% in r²SCAN, 4% in HSE06, 5% in DD-PBE0 and 14% in HISS (root mean squares, over their mean of 1.3 eV). These defects' prefactors weren't tested, and nor was the harmonic approximation.", "lab_check": "We know of no measured barrier or rate that is surely this defect's, so these values are unchecked.", "cell": {"atoms": "In28 Ga28 Zn14 O98", "side_Å": 12.9, "film's_density_g/cm³": 5.88}, "site": "cell 2, site 91 (In3), an O that was chosen at random, apart from its cell's others", "charges": [{"charge": "+1", "start": {"it_is": "a fluoride ion", "its_anions": [{"atom": "F", "its_metals_(and_how_many_O_each_has)": "In at 2.14 Å (4 O), In at 2.23 Å (4 O), In at 2.40 Å (6 O)", "Bader_charge_e": -0.79}]}, "search": "18 relaxations at neighbouring places, 18 NEBs and 23 saddles, some of which may be the same", "hops": [{"hop": "F moves to another place", "its_move_Å": 2.83, "its_metals": {"kept": "In", "lost": "In2", "gained": "InZn"}, "from_its_site_at_the_start_and_the_end_Å": [0.3, 3.0], "an_O_ends_within_1_Å_of_where_it_was": true, "saddles_on_the_way": 4, "film's_change": {"furthest_move": "F by 2.83 Å", "move_over_0.5_Å": "1 F, 9 O, 2 Ga, 4 Zn and 1 In", "bonds_broken": "5 In–O, 1 Ga–O and 3 Zn–O", "bonds_made": "5 In–O, 2 Ga–O and 4 Zn–O"}, "saddle": {"its_unstable_mode_moves_most": "F", "its_anions": [{"atom": "F", "its_metals_(and_how_many_O_each_has)": "In at 2.19 Å (4 O), In at 2.20 Å (4 O), In at 2.29 Å (5 O)", "Bader_charge_e": -0.8}], "atoms_within_3.5_Å_of_the_moving_F_xyz": "F 0.00 0.00 0.00; In 0.64 0.90 -1.89; In 1.50 -1.57 0.39; In -1.89 -0.44 1.22; O 2.02 -0.51 -1.35; O -0.37 -1.96 1.49; O -2.28 1.22 -0.08; O -0.50 0.73 2.48; O -0.97 -0.15 -2.56; O 0.42 2.66 -0.78; Ga 0.44 -0.70 3.19; O 2.05 -1.09 2.37; Zn -0.87 -2.07 -2.63", "imaginary_wavenumber_cm⁻¹": 70}, "end": {"it_is": "a fluoride ion", "its_anions": [{"atom": "F", "its_metals_(and_how_many_O_each_has)": "Zn at 2.11 Å (4 O), In at 2.25 Å (4 O), In at 2.30 Å (5 O)", "Bader_charge_e": -0.81}]}, "end_over_the_start_eV": {"r²SCAN": 0.78, "HSE06": 0.98, "DD-PBE0": 1.02, "HISS": 1.34, "HSE06, relaxed": 0.97}, "barrier_eV": {"r²SCAN": 1.26, "HSE06": 1.41, "DD-PBE0": 1.43, "HISS": 1.64, "HSE06, relaxed": 1.41}, "barrier's_range_across_methods": {"eV": 0.38, "percent_of_their_mean": 26}, "repeats": [{"method": "Exact exchange with RPA correlation in our DFT code, on r²SCAN's orbitals, with a screening cutoff of 200 eV and at the same k-point and structures. The program warns of so coarse a mesh, but in one InGaZnO₄ cell a 2×2×2 one moved a level and two barriers of vacancies or H by under 0.01 eV (about 1% of a barrier).", "barrier_eV": 1.3}], "zero-point_change_eV": -0.05, "rates": {"100 °C": {"prefactor_THz": 6.7, "log10_of_the_rate_per_second": {"r²SCAN": -4.3, "HSE06": -6.2, "DD-PBE0": -6.5, "HISS": -9.4, "HSE06, relaxed": -6.3}, "range_in_decades": 5.1}, "250 °C": {"prefactor_THz": 5.1, "log10_of_the_rate_per_second": {"r²SCAN": 0.5, "HSE06": -0.9, "DD-PBE0": -1.1, "HISS": -3.1, "HSE06, relaxed": -0.9}, "range_in_decades": 3.6}, "400 °C": {"prefactor_THz": 4.5, "log10_of_the_rate_per_second": {"r²SCAN": 3.2, "HSE06": 2.1, "DD-PBE0": 1.9, "HISS": 0.4, "HSE06, relaxed": 2.1}, "range_in_decades": 2.8}}, "notes": ["Much of the cell rearranges on the way, so its barrier and prefactor may depend strongly on the cell's size."]}], "barriers_of_the_other_hops_that_were_found,_in_r²SCAN_at_the_lower_cutoff_eV": [1.31, 1.31, 1.75, 2.83], "notes": ["r²SCAN's search also met a minimum 0.39 eV under the start, with the defect 3.3 Å away and 6 of the atoms moved by over 0.5 Å."]}], "note_on_the_runs": "A run of rough relaxations has up to four, with the time of all and the steps of the longest.", "run_times": ["rough r²SCAN relaxations of a search, in our DFT code, 5 runs (168 atoms): 280 to 1,957 s each on 4 vCPUs (AMD EPYC, Intel Xeon).", "rough r²SCAN bands, with their saddles and descents, in our DFT code, 18 runs (168 atoms): 485 to 6,206 s each on 4 vCPUs (AMD EPYC, Intel Xeon).", "r²SCAN saddle search and single point, in our DFT code (168 atoms): 219 s on 8 vCPUs (AMD EPYC).", "single points in HSE06, DD-PBE0, HISS, with the search for lower states, in our DFT code, 2 runs (168 atoms): 39 to 50 s each on one H100.", "HSE06 saddle search and single point, in our DFT code (168 atoms): 31 s on one H100.", "r²SCAN relaxation and single point, in our DFT code (168 atoms): 185 s on 8 vCPUs (AMD EPYC).", "HSE06 relaxation and single point, in our DFT code (168 atoms): 27 s on one H100.", "the whole cell's rough r²SCAN force constants, by finite differences, in our DFT code, 2 runs (168 atoms): 232 to 234 s each on one H100.", "single point with r²SCAN, then the RPA, in our DFT code, 2 runs (168 atoms): 96 s each on one H100."]}